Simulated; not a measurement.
{"series": "O at the Σ9 (221)[1-10] symmetric tilt boundary of fcc metals", "what_changes": "the host", "about": "These values are gathered from the members' own records, and the series may have further members that aren't given here. A pair of members is compared in the methods that have both. The methods disagree on it if two put it in opposite orders, each by more than any stated margin, and it's otherwise too close to tell if one is within that margin. Signs are counted likewise. A percentage is null where the mean size is within the margin. Agreement between methods doesn't show that they're right.", "quantities": [{"quantity": "segregation energy, in eV: the guest's lowest form at the boundary less its lowest in the bulk, so negative where it's bound", "methods_and_checks": ["r²SCAN relaxations, from a learned potential's search, with the other methods as single points on those structures, scaled to their own lattices. They're at 0 K, with one guest in a small periodic cell. In our tests on 14 cases in metals, twice the area moved the lowest segregation energy by 0.04 eV on average (6% of the mean size, and at most 0.20 eV), and the change in the work of separation by 0.05 eV on average (5% of the mean size, and at most 0.39 eV). Harder searches on other potentials found a form over 0.05 eV lower, in the bulk or at the boundary, in none of 40 random cases, and on the faces in 1 of 40. This sort missed its lab check, of segregation energies in metals. Differences between guests' enthalpies in one metal were off by 0.43 eV, or 139% of their measured size. The median of three of our higher-energy boundaries stood for a polycrystal. Ours is the lowest site's energy at 0 K, while a measurement is made hot, and averages over many sites."], "members": [{"member": "Cu", "r²SCAN": -0.91, "PBEsol": -0.98, "RPBE": -0.76}, {"member": "Rh", "r²SCAN": -0.99, "PBEsol": -1.23, "RPBE": -0.96}, {"member": "Ir", "r²SCAN": -0.85, "PBEsol": -0.98, "RPBE": -0.86}], "agreement": {"margin": 0.05, "all methods": {"on_each_member's_sign": {"agree": 3, "disagree": 0}, "on_each_pair's_order": {"agree": 2, "disagree": 1}}, "PBEsol against r²SCAN": {"on_each_member's_sign": {"agree": 3, "disagree": 0}, "on_each_pair's_order": {"agree": 2, "disagree": 0, "too_close_to_tell": 1}, "mean_difference": -0.147, "mean_absolute_difference_as_percent_of_the_mean_size": 16.0, "mean_absolute_difference_in_changes_between_members_as_percent_of_their_mean_size": 121.4}, "RPBE against r²SCAN": {"on_each_member's_sign": {"agree": 3, "disagree": 0}, "on_each_pair's_order": {"agree": 2, "disagree": 1}, "mean_difference": 0.0567, "mean_absolute_difference_as_percent_of_the_mean_size": 6.9, "mean_absolute_difference_in_changes_between_members_as_percent_of_their_mean_size": 114.3}}}, {"quantity": "change in the ideal work of separation, in eV for each guest, when the boundary is parted into two free faces, with the guest in its lowest form on or just under either face", "methods_and_checks": ["r²SCAN relaxations, from a learned potential's search, with the other methods as single points on those structures, scaled to their own lattices. They're at 0 K, with one guest in a small periodic cell. In our tests on 14 cases in metals, twice the area moved the lowest segregation energy by 0.04 eV on average (6% of the mean size, and at most 0.20 eV), and the change in the work of separation by 0.05 eV on average (5% of the mean size, and at most 0.39 eV). Harder searches on other potentials found a form over 0.05 eV lower, in the bulk or at the boundary, in none of 40 random cases, and on the faces in 1 of 40. This sort passed its lab check, of the sign of a guest's effect on cohesion in metals. Most of those measurements are loose, and the size of the change is unchecked."], "members": [{"member": "Cu", "r²SCAN": -1.23, "PBEsol": -1.3, "RPBE": -1.31}, {"member": "Rh", "note": "In r²SCAN, on the faces, the cell without the guest is magnetic, which may be an artefact.", "r²SCAN": -2.32, "PBEsol": -2.46, "RPBE": -2.39}, {"member": "Ir", "r²SCAN": -3.46, "PBEsol": -3.68, "RPBE": -3.47}], "agreement": {"margin": 0.05, "all methods": {"on_each_member's_sign": {"agree": 3, "disagree": 0}, "on_each_pair's_order": {"agree": 3, "disagree": 0}}, "PBEsol against r²SCAN": {"on_each_member's_sign": {"agree": 3, "disagree": 0}, "on_each_pair's_order": {"agree": 3, "disagree": 0}, "mean_difference": -0.143, "mean_absolute_difference_as_percent_of_the_mean_size": 6.1, "mean_absolute_difference_in_changes_between_members_as_percent_of_their_mean_size": 6.7}, "RPBE against r²SCAN": {"on_each_member's_sign": {"agree": 3, "disagree": 0}, "on_each_pair's_order": {"agree": 3, "disagree": 0}, "mean_difference": -0.0533, "mean_absolute_difference_as_percent_of_the_mean_size": 2.3, "mean_absolute_difference_in_changes_between_members_as_percent_of_their_mean_size": 3.1}}}]}